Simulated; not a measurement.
{"material": "P2₁/m HfSe₃(10-1) on F-43m InP(110)", "family": "junctions of semiconductors and insulators", "design": {"substrate": "InP", "film": "HfSe3", "fit": 1}, "method": "One abrupt interface between two stoichiometric slabs in vacuum, at 0 K, with the film strained to the substrate. Indices are on the axes of each space group's standard setting. Each crystal was relaxed beforehand in r²SCAN+rVV10 in VASP. The learned potential PET-MAD ranked its faces and endings, and with D3 chose the arrangement, and but for magnetic metals and some other magnets set the film's thinning and inner displacements and each slab's far face, which DFT holds as they are. r²SCAN+rVV10 in our DFT code (PAW, 480 eV, dipole correction) relaxed up to 6 Å on each side of the interface, and the same atoms of each slab alone, for up to three pairs of endings. The values are those of the pair with the highest work of separation less the cost of its two cuts, which is the potential's less what the bare slabs gain in DFT. Band edges are those of the unstrained bulk crystals in HSE06, plus any spin–orbit shift from r²SCAN in VASP, lined up by the atoms' potentials in each slab's middle, and followed to the interface along any field there.", "check_against_measurements": {"summary": "The valence offsets were compared with published measurements on 103 pairs, whatever face was measured, and the conduction offsets on 40, many of them derived from measured gaps. They were 0.91 and 0.93 eV off (root mean square). Half of the valence offsets were within 0.38 eV, but 19 missed by over 1 eV, and the worst by 3.9 eV. Sorted afterwards, those with a face that is said to be made neutral by a partly filled plane, or with a warning of a field, did no better than predicting no change, and those with a gap of over 6 eV were about 1.2 eV off. The work and the dipole are unchecked. About a fifth of the library was added after this comparison: most of its magnets, ordered alloys and semimetals, every crystal of over 24 atoms, and those with Pr, Nd or a noble gas.", "properties": {"valence offset": {"bar": "missed, with a mean error in a change of 0.92 eV, against a bar of 0.35 and 1.76 for predicting no change", "least_change_taken_as_resolved": "0.95 eV"}, "conduction offset": {"bar": "missed, with a mean error in a change of 0.70 eV, against a bar of 0.35 and 1.42 for predicting no change", "least_change_taken_as_resolved": "0.95 eV"}}}, "known_limit": "Our DFT code often warns that a k-mesh, which is shifted off Γ, lacks the crystal's symmetry. For 107 bulk crystals with that warning, the HSE06 gaps were within 0.1 eV of VASP's. Its effect on the slabs is untested.", "warnings": ["Nothing tests how far the two crystals would react in time, or whether this interface could be grown. Other faces, endings or oxygen contents can give very different values."], "caution": "Some of these results are doubtful; see the notes after them.", "substrate": {"formula": "InP", "space_group": "F-43m", "lattice_lengths_A": [5.886, 5.886, 5.886], "face": "(110)", "cells_in_the_ending": 1, "outer_planes_before_relaxing": "InP, InP at 2.1 Å", "on_the_relaxed_bare_face": "each element's outermost atom lies at a depth of 0.0 Å for P and 0.7 Å for In", "hse06_gap_eV": 1.38, "r2scan_rvv10_gap_without_spin_orbit_coupling_eV": 1.06, "spin_orbit_coupling_included": true, "bare_ionisation_energy_eV": 5.61, "bare_electron_affinity_eV": 4.23}, "film": {"formula": "HfSe3", "space_group": "P2_1/m", "lattice_lengths_A": [5.377, 3.723, 9.495], "face": "(10-1)", "cells_in_the_ending": 1, "outer_planes_before_relaxing": "Se, Se₂ at 0.3 Å, Hf at 0.8 Å, Hf at 2.1 Å", "on_the_relaxed_bare_face": "each element's outermost atom lies at a depth of 0.0 Å for Se and 1.0 Å for Hf", "note": "The lattice lengths are the unstrained crystal's, and the bare levels the strained film's.", "hse06_gap_eV": 0.83, "r2scan_rvv10_gap_without_spin_orbit_coupling_eV": 0.45, "spin_orbit_coupling_included": true, "bare_ionisation_energy_eV": 5.31, "bare_electron_affinity_eV": 4.49}, "fit": "2 cells of HfSe₃(10-1) on 3 of InP(110), with [010] along [1-1-2], in 73.5 Å² and 146 atoms; the film is strained by −0.9% and −3.2% in the plane and +0.8% along its normal", "values": {"valence_offset_eV": 1.42, "conduction_offset_eV": 0.87, "work_of_separation_J_per_m2": 0.6, "shortest_distance_across_A": 2.31, "interface_dipole_eV": 1.12, "alignment": "a broken gap (type III), with the lower conduction edge in InP and the higher valence edge in HfSe₃"}, "standard_errors": {"valence_offset_eV": 0.2, "conduction_offset_eV": 0.2, "interface_dipole_eV": 0.2}, "definitions": {"valence_offset_eV": "The film's valence edge less the substrate's.", "conduction_offset_eV": "The film's conduction edge less the substrate's.", "work_of_separation_J_per_m2": "The energy to part the interface into two relaxed slabs, with the film still strained.", "shortest_distance_across_A": "The shortest distance between an atom of the substrate and one of the film.", "interface_dipole_eV": "How far joining raises the film's levels against the substrate's, from where a common vacuum level puts them.", "standard_errors": "Rough allowances for tied endings, a field in a slab, charge in r²SCAN's bands or a semimetal's gap on the k-mesh. They aren't statistical, and leave out the method's own error."}, "search": ["the learned potential PET-MAD, with D3's dispersion, relaxed 32 placings, and has a work of separation of 0.64 J/m² for this one", "InP ends, before relaxing and in one cell of its face, in InP, InP at 2.1 Å", "HfSe₃ ends, before relaxing and in one cell of its face, in Se, Se₂ at 0.3 Å, Hf at 0.8 Å, Hf at 2.1 Å"], "other_endings": [], "bonding": "shortest distance across 2.31 Å (Se–P, the film's atom first); contacts within 1.17 times their covalent radii and 0.7 Å of both atoms' shortest: Se–P 2.7 per nm² at 2.31–2.34 Å, Se–In 4.1 per nm² at 2.53–2.89 Å", "structure": {"cell_A": [[4.162, 5.886, 0.0], [-8.324, 5.886, 0.0], [0.0, 0.0, 60.48]], "symbols": "In P In P In P In P In P In P In P In P In P In P In P In P In P In P In P In P In P In P In P In P In P In P In P In P In P In P In P In P In P In P In P In P In P Se Se Se Hf Hf Se Se Se Se Se Se Hf Hf Se Se Se Se Se Se Hf Hf Se Se Se Se Se Se Hf Hf Se Se Se Se Se Se Hf Hf Se Se Se Se Se Se Hf Hf Se Se Se Se Se Se Hf Hf Se Se Se Se Se Se Hf Hf Se Se Se Se Se Se Hf Hf Se Se Se Se Se Se Hf Hf Se Se Se", "substrate_atoms": 66, "positions_from_the_learned_potential_A": [[-4.16, 5.47, 7.85], [-2.08, 10.12, 7.19], [-2.08, 8.82, 9.41], [-4.16, 7.35, 9.51], [-4.16, 5.87, 11.6], [-2.08, 10.27, 11.54], [-2.08, 8.83, 13.65], [-4.16, 7.36, 13.65], [-4.16, 5.89, 15.73], [-2.08, 10.3, 15.73], [-2.08, 8.83, 17.81], [-4.16, 7.36, 17.81], [-4.16, 5.89, 19.89], [-2.08, 10.3, 19.89], [-2.08, 8.83, 21.97], [-4.16, 7.36, 21.97], [-4.13, 5.89, 24.03], [-6.21, 4.42, 24.1], [-2.0, 8.84, 26.19], [-4.11, 7.45, 26.06], [-4.0, 6.04, 28.11], [-6.13, 4.61, 28.2], [-4.16, 11.35, 7.85], [2.08, 4.23, 7.19], [-6.24, 8.82, 9.41], [0.0, 1.47, 9.51], [-4.16, 11.75, 11.6], [2.08, 4.38, 11.54], [2.08, 2.94, 13.65], [0.0, 1.47, 13.65], [0.0, 0.0, 15.73], [2.08, 4.41, 15.73], [2.08, 2.94, 17.81], [0.0, 1.47, 17.81], [0.0, 0.0, 19.89], [2.08, 4.41, 19.89], [2.08, 2.94, 21.97], [0.0, 1.47, 21.97], [-4.16, 11.73, 24.0], [2.06, 4.41, 24.04], [-6.29, 8.74, 26.03], [-0.06, 1.45, 26.06], [4.11, 5.83, 28.05], [2.07, 4.28, 28.11], [-0.0, 5.47, 7.85], [-2.08, 4.23, 7.19], [-2.08, 2.93, 9.41], [0.0, 7.35, 9.51], [0.0, 5.87, 11.6], [-2.08, 4.38, 11.54], [-2.08, 2.94, 13.65], [-0.0, 7.36, 13.65], [0.0, 5.89, 15.73], [-2.08, 4.41, 15.73], [-2.08, 2.94, 17.81], [-0.0, 7.36, 17.81], [0.0, 5.89, 19.89], [-2.08, 4.41, 19.89], [-2.08, 2.94, 21.97], [-0.0, 7.36, 21.97], [-0.01, 5.9, 24.05], [-2.07, 4.41, 24.06], [-2.11, 2.98, 26.16], [0.03, 7.34, 26.18], [-0.04, 5.66, 28.08], [-2.17, 4.36, 28.29], [-5.82, 6.4, 53.29], [-0.93, 0.74, 52.91], [-2.91, 4.35, 53.07], [-5.51, 3.98, 52.3], [0.94, 1.62, 51.17], [-1.71, 1.28, 50.74], [-3.39, 4.68, 50.77], [-6.97, 5.0, 50.27], [0.76, 1.75, 48.25], [-2.73, 2.04, 47.89], [-4.48, 5.48, 47.93], [-7.12, 5.1, 47.44], [-0.83, 2.88, 46.16], [-3.46, 2.51, 45.68], [-5.22, 5.94, 45.71], [-0.38, 0.35, 45.35], [-1.0, 2.99, 43.29], [-4.49, 3.28, 42.93], [-6.24, 6.72, 42.96], [-0.55, 0.46, 42.48], [-2.58, 4.12, 41.2], [-5.21, 3.75, 40.72], [-6.97, 7.18, 40.75], [-2.13, 1.59, 40.39], [-2.75, 4.23, 38.32], [-6.24, 4.52, 37.97], [0.33, 2.07, 38.0], [-2.3, 1.7, 37.52], [-4.33, 5.36, 36.24], [-6.97, 4.99, 35.76], [-0.4, 2.53, 35.79], [-3.89, 2.83, 35.43], [-4.51, 5.44, 33.34], [-7.95, 5.72, 33.33], [-1.44, 3.31, 33.22], [-3.95, 2.94, 32.58], [-6.27, 6.77, 31.58], [-0.35, 0.53, 30.5], [-1.98, 3.72, 30.82], [-5.9, 4.17, 30.46], [-3.74, 9.34, 53.29], [1.15, 3.68, 52.91], [-0.83, 7.29, 53.07], [-3.43, 6.92, 52.3], [3.02, 4.57, 51.17], [0.37, 4.22, 50.74], [-1.31, 7.62, 50.77], [-4.89, 7.95, 50.27], [2.84, 4.7, 48.25], [-0.65, 4.99, 47.89], [-2.4, 8.42, 47.93], [-5.04, 8.05, 47.44], [1.25, 5.83, 46.16], [-1.38, 5.45, 45.68], [-3.13, 8.88, 45.71], [1.7, 3.29, 45.35], [1.08, 5.94, 43.29], [-2.41, 6.23, 42.93], [-4.16, 9.66, 42.96], [1.53, 3.4, 42.48], [-0.5, 7.07, 41.2], [-3.13, 6.69, 40.72], [-4.89, 10.12, 40.75], [-0.05, 4.53, 40.39], [-0.67, 7.18, 38.32], [-4.16, 7.47, 37.97], [2.41, 5.02, 38.0], [-0.22, 4.64, 37.52], [-2.25, 8.3, 36.24], [-4.88, 7.93, 35.76], [1.68, 5.48, 35.79], [-1.81, 5.77, 35.43], [-2.37, 8.4, 33.3], [-6.04, 8.75, 33.17], [0.71, 6.16, 32.67], [-2.01, 5.85, 32.53], [-4.22, 9.75, 31.6], [1.82, 3.44, 30.27], [-0.3, 6.9, 30.67], [-3.78, 7.13, 30.52]], "relaxed_positions_A": [[-4.16, 5.47, 7.85], [-2.08, 10.12, 7.19], [-2.08, 8.82, 9.41], [-4.16, 7.35, 9.51], [-4.16, 5.87, 11.6], [-2.08, 10.27, 11.54], [-2.08, 8.83, 13.65], [-4.16, 7.36, 13.65], [-4.16, 5.89, 15.73], [-2.08, 10.3, 15.73], [-2.08, 8.83, 17.81], [-4.16, 7.36, 17.81], [-4.16, 5.89, 19.89], [-2.08, 10.3, 19.89], [-2.08, 8.83, 21.97], [-4.16, 7.36, 21.97], [-4.14, 5.89, 24.04], [-6.22, 4.42, 24.09], [-2.01, 8.85, 26.21], [-4.13, 7.46, 26.05], [-4.01, 6.04, 28.12], [-6.15, 4.64, 28.19], [-4.16, 11.35, 7.85], [2.08, 4.23, 7.19], [-6.24, 8.82, 9.41], [0.0, 1.47, 9.51], [-4.16, 11.75, 11.6], [2.08, 4.38, 11.54], [2.08, 2.94, 13.65], [0.0, 1.47, 13.65], [0.0, 0.0, 15.73], [2.08, 4.41, 15.73], [2.08, 2.94, 17.81], [0.0, 1.47, 17.81], [0.0, 0.0, 19.89], [2.08, 4.41, 19.89], [2.08, 2.94, 21.97], [0.0, 1.47, 21.97], [-4.17, 11.73, 24.02], [2.05, 4.42, 24.03], [-6.29, 8.76, 26.05], [-0.07, 1.47, 26.05], [4.1, 5.88, 28.07], [2.07, 4.31, 28.11], [-0.0, 5.47, 7.85], [-2.08, 4.23, 7.19], [-2.08, 2.93, 9.41], [0.0, 7.35, 9.51], [0.0, 5.87, 11.6], [-2.08, 4.38, 11.54], [-2.08, 2.94, 13.65], [0.0, 7.36, 13.65], [0.0, 5.89, 15.73], [-2.08, 4.41, 15.73], [-2.08, 2.94, 17.81], [0.0, 7.36, 17.81], [0.0, 5.89, 19.89], [-2.08, 4.41, 19.89], [-2.08, 2.94, 21.97], [0.0, 7.36, 21.97], [-0.02, 5.91, 24.07], [-2.08, 4.41, 24.05], [-2.11, 3.0, 26.17], [0.02, 7.35, 26.2], [-0.05, 5.66, 28.12], [-2.18, 4.35, 28.3], [-5.83, 6.35, 53.36], [-0.94, 0.69, 52.98], [-2.92, 4.3, 53.14], [-5.52, 3.93, 52.37], [0.93, 1.57, 51.24], [-1.72, 1.23, 50.81], [-3.4, 4.63, 50.84], [-6.98, 4.95, 50.33], [0.75, 1.7, 48.31], [-2.74, 1.99, 47.95], [-4.49, 5.43, 47.99], [-7.13, 5.05, 47.51], [-0.84, 2.83, 46.23], [-3.47, 2.46, 45.75], [-5.22, 5.89, 45.78], [-0.39, 0.3, 45.42], [-1.0, 2.94, 43.35], [-4.5, 3.23, 42.99], [-6.25, 6.67, 43.03], [-0.56, 0.41, 42.55], [-2.59, 4.07, 41.27], [-5.22, 3.7, 40.78], [-6.98, 7.13, 40.82], [-2.14, 1.54, 40.46], [-2.76, 4.18, 38.39], [-6.25, 4.47, 38.03], [0.32, 2.02, 38.07], [-2.31, 1.65, 37.59], [-4.34, 5.31, 36.3], [-6.97, 4.94, 35.82], [-0.41, 2.48, 35.86], [-3.89, 2.78, 35.5], [-4.5, 5.4, 33.38], [-7.93, 5.65, 33.36], [-1.42, 3.25, 33.24], [-3.95, 2.89, 32.72], [-6.25, 6.69, 31.61], [-0.34, 0.52, 30.53], [-2.02, 3.68, 30.9], [-5.92, 4.1, 30.42], [-3.75, 9.29, 53.36], [1.14, 3.63, 52.98], [-0.84, 7.24, 53.14], [-3.44, 6.87, 52.37], [3.01, 4.52, 51.24], [0.36, 4.17, 50.81], [-1.32, 7.57, 50.84], [-4.9, 7.9, 50.33], [2.83, 4.65, 48.31], [-0.66, 4.94, 47.95], [-2.41, 8.37, 47.99], [-5.05, 8.0, 47.51], [1.25, 5.78, 46.23], [-1.39, 5.4, 45.75], [-3.14, 8.83, 45.78], [1.69, 3.24, 45.42], [1.08, 5.89, 43.35], [-2.42, 6.18, 42.99], [-4.16, 9.61, 43.03], [1.52, 3.35, 42.55], [-0.51, 7.02, 41.27], [-3.14, 6.64, 40.78], [-4.9, 10.07, 40.82], [-0.06, 4.48, 40.46], [-0.68, 7.12, 38.39], [-4.17, 7.42, 38.03], [2.41, 4.97, 38.07], [-0.23, 4.59, 37.59], [-2.26, 8.25, 36.3], [-4.89, 7.88, 35.82], [1.68, 5.43, 35.86], [-1.81, 5.72, 35.5], [-2.38, 8.36, 33.33], [-6.05, 8.7, 33.15], [0.72, 6.1, 32.77], [-1.98, 5.8, 32.6], [-4.21, 9.72, 31.61], [1.82, 3.44, 30.27], [-0.26, 6.88, 30.74], [-3.76, 7.07, 30.54]], "largest_force_eV_per_A": 0.034}, "notes_on_the_results": {"warnings": ["In r²SCAN's narrower gaps the two crystals' bands overlap, so charge that passes between them may make the offsets too small."]}, "run_times": ["structure search with the learned potential PET-MAD and D3 (146 atoms): 244 s on 16 vCPUs (AMD EPYC).", "r²SCAN+rVV10 potentials and edges of a bulk crystal in our DFT code, 2 runs (2 to 8 atoms): 6 to 13 s each on 16 vCPUs (AMD EPYC, Intel Xeon).", "HSE06 band edges of a bulk crystal in our DFT code, 2 runs (2 to 8 atoms): 15 to 19 s each on 16 vCPUs (AMD EPYC, Intel Xeon).", "r²SCAN+rVV10 relaxation of a slab in our DFT code, 3 runs (66 to 146 atoms): 49 to 443 s each on 16 vCPUs (AMD EPYC).", "r²SCAN+rVV10 single point of a slab in our DFT code, 3 runs (66 to 146 atoms): 25 to 274 s each on 16 vCPUs (AMD EPYC, Intel Xeon)."]}